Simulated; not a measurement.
{"property": "ideal tensile strength", "host": "BAs", "host_structure": "zinc-blende", "load": "tension along [1 0 0]", "hydrostatic_pressure_GPa": 4, "series": ["The ideal strength of zinc-blende BAs in tension along [1 0 0], by pressure"], "definition": "The crystal is stretched along [1 0 0], which is z, with its atoms and the other five stresses relaxed. The x axis is along [0 1 0]. The pressure, which is negative in tension, is applied first and kept. Strains are from that state, and stresses are beyond it. The ideal strength is the first peak of the true stress against the engineering strain, along a path that keeps the cell's periodicity and the symmetry that the load leaves. It is an upper bound for a crystal with no defects, and real ones usually fail far below it.", "method": "r²SCAN, PBEsol and RPBE each relaxed the crystal and followed its own path, in VASP 6.6.1 (a patched build), in a cell of 2 atoms with 10,648 k-points and Gaussian smearing of 0.1 eV. All values are from plane waves to 600 eV and the PAW datasets B_GW and As_d. Stresses were corrected for the basis's Pulay stress. An optimiser of ours relaxed whatever the load's symmetry leaves free, until what was left should change the stress by about 1% or 0.02 GPa, though a point, even the peak, can be some 6% high where the crystal is about to give way. The highest point was then nudged, within that symmetry, and relaxed again more tightly. A fall of under 2% or 0.03 GPa isn't counted as a peak. The peak is the highest calculated point, so its strain can be off by half a step, and its stress can be about 2% low. HSE06 is a single point at r²SCAN's peak, on 216 k-points. Its stress is the slope of its energy along that path, with r²SCAN's change to the finer mesh added, so it only estimates its own peak. The runs had no spin, and at the highest stress a start from parallel moments found no lower state. r²SCAN's path was tested near its highest stress, and further back if it was unstable there. The test took the phonons by finite displacements (Phonopy), at the 16 wavevectors of a supercell of 32 atoms with 64 k-points, and long waves in every direction from the elastic constants under that stress. It misses instabilities at other wavevectors, and any that has healed by that strain. Wavevectors are in the conventional cell's reciprocal vectors. Gaps are those on the k-mesh. There is no spin–orbit coupling, zero-point motion or temperature.", "known_errors": "Values of this sort haven't been checked against measurements. In a sample of cases, a finer k-mesh with less smearing moved most peaks by under 1%, but several metals' by up to 7%. Where a curve pauses, the mesh can also decide whether that pause counts as the first peak, and so change the value severalfold. Single points in a second code, our DFT code, on the same structures gave most peak stresses within 2%, and all over 1 GPa within 6%. Where PBEsol's peak was estimated in the same way as HSE06's, as a test, it missed that functional's own by 1% at the median, but by over 10% in a few cases.", "peak_stress_GPa": {"r2SCAN": 58.1, "PBEsol": 55.6, "RPBE": 51.1, "HSE06": 60.8}, "agreement": "The methods span 9.7 GPa, or 17% of their mean size.", "strain_at_the_peak_percent": {"r2SCAN": 32.5, "PBEsol": 30.0, "RPBE": 32.5}, "how_the_path_ends": {"r2SCAN, PBEsol and RPBE": "The stress passes through a smooth peak."}, "earlier_instability": "In r²SCAN no tested phonon or long wave is clearly unstable at a strain of 27.5%, where the stress is 97% of its highest.", "unstrained_crystal": {"space_group": "F-43m (216)", "conventional_cell_to_which_the_indices_refer": {"r2SCAN": {"a_ang": 4.743}, "PBEsol": {"a_ang": 4.724}, "RPBE": {"a_ang": 4.791}}, "structure_r2SCAN": {"cell_ang": [[2.372, 2.372, 0.0], [0.0, 2.372, 2.372], [2.372, 0.0, 2.372]], "atoms_ang": ["B 0.000 0.000 0.000", "As 1.186 1.186 1.186"]}}, "path_r2SCAN": {"columns": ["strain_percent", "stress_GPa", "enthalpy_meV_per_atom", "volume_change_percent", "strain_along_x_percent", "strain_along_y_percent", "the_B–As_bond_that_stretches_most_ang", "gap_eV"], "rows": ["0.0 | 0.02 | 0.0 | 0.0 | 0.0 | 0.0 | 2.054 | 1.34", "1.0 | 2.77 | 1.2 | 0.6 | -0.2 | -0.2 | 2.058 | 1.25", "2.5 | 6.9 | 7.2 | 1.5 | -0.5 | -0.5 | 2.065 | 1.12", "5.0 | 13.8 | 28.4 | 3.2 | -0.9 | -0.9 | 2.077 | 0.92", "7.5 | 20.5 | 63.4 | 5.0 | -1.2 | -1.2 | 2.091 | 0.73", "10.0 | 26.9 | 111.5 | 6.9 | -1.4 | -1.4 | 2.106 | 0.56", "12.5 | 33.0 | 172.1 | 8.9 | -1.6 | -1.6 | 2.122 | 0.4", "15.0 | 38.6 | 244.2 | 11.1 | -1.7 | -1.7 | 2.139 | 0.25", "17.5 | 43.7 | 327.0 | 13.2 | -1.8 | -1.8 | 2.157 | 0.11", "20.0 | 48.3 | 419.4 | 15.6 | -1.8 | -1.8 | 2.176 | 0.0", "22.5 | 52.0 | 520.2 | 18.1 | -1.8 | -1.8 | 2.196 | 0.0", "25.0 | 54.7 | 627.6 | 20.7 | -1.7 | -1.7 | 2.216 | 0.0", "27.5 | 56.6 | 739.6 | 23.1 | -1.7 | -1.7 | 2.236 | 0.0", "30.0 | 57.7 | 854.4 | 25.3 | -1.8 | -1.8 | 2.255 | 0.0", "32.5 | 58.1 | 970.3 | 26.9 | -2.1 | -2.1 | 2.272 | 0.0", "35.0 | 57.5 | 1085.4 | 28.6 | -2.4 | -2.4 | 2.29 | 0.0", "37.5 | 55.8 | 1196.9 | 29.1 | -3.1 | -3.1 | 2.302 | 0.0"]}, "tests_of_stability_r2SCAN": {"columns": ["strain_percent", "lowest_phonon", "stiffness_of_the_softest_long_wave_GPa"], "rows": ["27.5 | 3.52 THz at q = (0, 1, 0) | 7.2"]}, "path_PBEsol_strain_percent_and_stress_GPa": "0.0 0.01; 1.0 2.61; 2.5 6.51; 5.0 13.1; 7.5 19.6; 10.0 25.9; 12.5 31.8; 15.0 37.4; 17.5 42.4; 20.0 46.9; 22.5 50.7; 25.0 53.1; 27.5 54.8; 30.0 55.6; 32.5 55.5; 35.0 53.9", "path_RPBE_strain_percent_and_stress_GPa": "0.0 -0.01; 1.0 2.5; 2.5 6.25; 5.0 12.5; 7.5 18.5; 10.0 24.3; 12.5 29.8; 15.0 34.8; 17.5 39.4; 20.0 43.4; 22.5 46.5; 25.0 48.7; 27.5 50.1; 30.0 51.0; 32.5 51.1; 35.0 50.2; 37.5 48.5", "at_the_highest_stress_r2SCAN": {"space_group": "I-4m2 (119)", "stresses_xx_yy_zz_yz_xz_xy_GPa_tension_positive": [0.0, 0.0, 58.1, 0.0, 0.0, 0.0], "bonds_in_the_cell_with_their_lengths_unstrained_and_here_ang": ["4 B–As: 2.05 to 2.27"], "structure": {"cell_ang": [[2.321, 2.321, 0.0], [0.0, 2.321, 3.142], [2.321, 0.0, 3.142]], "atoms_ang": ["B 0.000 0.000 0.000", "As 1.161 1.161 1.571"]}}, "gaps_there_on_HSE06's_mesh_eV": {"HSE06": 0.0, "r2SCAN": 0.0}, "run_times": ["r²SCAN relaxation of the crystal, in VASP, 2 runs (2 atoms): 58 to 215 s each on 16 vCPUs (AMD EPYC).", "r²SCAN relaxations along the path, in VASP (2 atoms): 1,091 s on 16 vCPUs (AMD EPYC).", "r²SCAN single point at the peak, and a trial of moments, in VASP (2 atoms): 274 s on 16 vCPUs (Intel Xeon).", "HSE06 single point at the peak, in VASP (2 atoms): 227 s on 32 vCPUs (AMD EPYC).", "r²SCAN single point at the peak, in VASP (2 atoms): 16 s on 16 vCPUs (AMD EPYC).", "r²SCAN phonons and stiffness of the unstrained crystal, in VASP (32 atoms): 1,911 s on 32 vCPUs (AMD EPYC).", "r²SCAN phonons and stiffness of the strained crystal, in VASP (32 atoms): 1,590 s on 32 vCPUs (AMD EPYC).", "PBEsol relaxation of the crystal, in VASP (2 atoms): 34 s on 16 vCPUs (Intel Xeon).", "PBEsol relaxations along the path, in VASP (2 atoms): 229 s on 16 vCPUs (AMD EPYC).", "RPBE relaxation of the crystal, in VASP (2 atoms): 24 s on 16 vCPUs (AMD EPYC).", "RPBE relaxations along the path, in VASP (2 atoms): 457 s on 16 vCPUs (Intel Xeon)."]}